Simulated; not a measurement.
{"material": "Pnnm Pd₂B(110) on P2₁2₁2₁ KAs(001)", "family": "metals on semiconductors and insulators", "design": {"substrate": "KAs", "film": "Pd2B", "fit": 1}, "method": "One abrupt interface between two stoichiometric slabs in vacuum, at 0 K, with the film strained to the substrate. Indices are on the axes of each space group's standard setting. Each crystal was relaxed beforehand in r²SCAN+rVV10 in VASP. The learned potential PET-MAD ranked its faces and endings, and with D3 chose the arrangement, and but for magnetic metals and some other magnets set the film's thinning and inner displacements and each slab's far face, which DFT holds as they are. r²SCAN+rVV10 in our DFT code (PAW, 480 eV, dipole correction) relaxed up to 6 Å on each side of the interface, and the same atoms of each slab alone, for up to three pairs of endings. The values are those of the pair with the highest work of separation less the cost of its two cuts, which is the potential's less what the bare slabs gain in DFT. Band edges are those of the unstrained bulk crystals in HSE06, plus any spin–orbit shift from r²SCAN in VASP, lined up by the atoms' potentials in each slab's middle, and followed to the interface along any field there.", "check_against_measurements": {"summary": "The barriers were compared with published measurements on 249 pairs, whatever face was measured and with a pair's two barriers related by its measured gap, and were 0.45 eV off for electrons and 0.53 for holes (root mean square), with the largest misses on wide gaps. Their differences between two substrates under one metal beat predicting none, though for electrons only narrowly without the gaps of over 5 eV, but those between two metals on one substrate didn't: they were 0.44 eV off against 0.38, though 70% of those measured at 0.2 eV or more had the right sign. The works were compared with those of 62 pairs, mostly from liquid drops on ceramics or glass and then raised by 28% (the median by which the solid metals' calculated surface energies exceed their liquids' measured surface tensions), and were 0.76 J/m² too high on average, most of all on nitrides, SiC and diamond, and their differences were worse than predicting none (1.04 against 0.54 J/m²). The dipole is unchecked. Where two metals' barriers were calculated to differ by 0.65 eV or more, the measured difference was typically a third of that, so a ranking of metals is the calculation's, and may not hold in real contacts. The 25 electron barriers that were calculated at 0.6 eV or less, with 1.5 eV or more for holes, were 0.5 eV too low on average. About a fifth of the library was added after this comparison: most of its magnets, ordered alloys and semimetals, every crystal of over 24 atoms, and those with Pr, Nd or a noble gas. Eleven electron barriers with those metals, seven of them Cr's, were then 0.77 eV off, or 0.43 without Cr on BN, which was 2.2 eV too low. Three more were stopped unfinished.", "properties": {"electron barrier": {"bar": "missed, with an error in a change of substrate of 0.63 eV, against a bar of 0.40 and 1.31 for predicting no change", "least_change_taken_as_resolved": "0.65 eV"}, "hole barrier": {"bar": "missed, with an error in a change of substrate of 0.80 eV, against a bar of 0.40 and 1.71 for predicting no change", "least_change_taken_as_resolved": "0.8 eV"}}, "failed": {"a barrier's change between two metals on one substrate": "an error of 0.44 eV, against a bar of 0.40 and 0.38 for predicting no change", "work of separation": "an error in a change of 1.04 J/m², against a bar of 0.45 and 0.54 for predicting no change"}}, "known_limit": "Against measurements of liquid metals on crystals with a gap, this method's works of separation did worse than predicting no change. They are those of ideal, clean faces, and can be many times the measured ones, above all on diamond, SiC and nitrides.", "warnings": ["Nothing tests how far the two crystals would react in time, or whether this interface could be grown. Other faces, endings or oxygen contents can give very different values."], "substrate": {"formula": "KAs", "space_group": "P2_12_12_1", "lattice_lengths_A": [6.401, 6.633, 11.551], "face": "(001)", "cells_in_the_ending": 1, "outer_planes_before_relaxing": "K, As at 1.2 Å, K at 1.5 Å, As at 2.1 Å", "on_the_relaxed_bare_face": "each element's outermost atom lies at a depth of 0.0 Å for K and 1.0 Å for As", "hse06_gap_eV": 1.35, "r2scan_rvv10_gap_without_spin_orbit_coupling_eV": 1.0, "spin_orbit_coupling_included": true, "bare_ionisation_energy_eV": 2.16, "bare_electron_affinity_eV": 0.81}, "film": {"formula": "Pd2B", "space_group": "Pnnm", "lattice_lengths_A": [4.702, 5.133, 3.137], "face": "(110)", "cells_in_the_ending": 1, "outer_planes_before_relaxing": "Pd, Pd at 1.1 Å, B₂ at 1.4 Å, Pd at 1.7 Å", "on_the_relaxed_bare_face": "each element's outermost atom lies at a depth of 0.0 Å for Pd and 1.2 Å for B", "note": "The lattice lengths are the unstrained crystal's, and the bare levels the strained film's.", "bare_work_function_eV": 4.42}, "fit": "2 cells of Pd₂B(110) on 1 of KAs(001), with [001] along [100], in 42.5 Å² and 80 atoms; the film is strained by +2.0% and −4.7% in the plane and +1.0% along its normal", "values": {"electron_barrier_eV": 0.82, "hole_barrier_eV": 0.53, "work_of_separation_J_per_m2": 1.35, "shortest_distance_across_A": 2.53, "interface_dipole_eV": 2.79}, "standard_errors": {}, "definitions": {"electron_barrier_eV": "The substrate's conduction edge less the Fermi level.", "hole_barrier_eV": "The Fermi level less the substrate's valence edge.", "work_of_separation_J_per_m2": "The energy to part the interface into two relaxed slabs, with the film still strained.", "shortest_distance_across_A": "The shortest distance between an atom of the substrate and one of the film.", "interface_dipole_eV": "How far joining raises the film's levels against the substrate's, from where a common vacuum level puts them."}, "search": ["the learned potential PET-MAD, with D3's dispersion, relaxed 32 placings, and has a work of separation of 1.42 J/m² for this one", "KAs ends, before relaxing and in one cell of its face, in K, As at 1.2 Å, K at 1.5 Å, As at 2.1 Å", "Pd₂B ends, before relaxing and in one cell of its face, in Pd, Pd at 1.1 Å, B₂ at 1.4 Å, Pd at 1.7 Å"], "other_endings": [], "bonding": "shortest distance across 2.53 Å (Pd–As, the film's atom first); contacts within 1.17 times their covalent radii and 0.7 Å of both atoms' shortest: Pd–As 4.7 per nm² at 2.53–2.60 Å, B–K 2.4 per nm² at 2.95 Å, Pd–K 14.1 per nm² at 3.16–3.81 Å", "structure": {"cell_A": [[6.401, 0.0, 0.0], [0.0, 6.633, 0.0], [0.0, 0.0, 50.4]], "symbols": "K As K As As K As K K As K As As K As K K As K As As K As K K As K As As K As K Pd Pd B B Pd Pd Pd Pd B B Pd Pd Pd Pd B B Pd Pd Pd Pd B B Pd Pd Pd Pd B B Pd Pd Pd Pd B B Pd Pd Pd Pd B B Pd Pd Pd Pd B B Pd Pd", "substrate_atoms": 32, "positions_from_the_learned_potential_A": [[4.2, 2.47, 7.14], [1.05, 2.15, 8.22], [5.98, 5.92, 8.62], [2.66, 0.42, 9.06], [5.84, 2.9, 9.94], [2.61, 4.04, 10.45], [4.29, 1.17, 10.81], [1.11, 0.99, 11.97], [5.31, 4.33, 12.82], [2.11, 4.49, 13.98], [3.82, 0.72, 14.34], [0.59, 6.21, 14.92], [3.79, 3.74, 15.67], [0.62, 2.6, 16.26], [5.31, 5.46, 16.61], [2.11, 5.62, 17.77], [4.29, 2.3, 18.6], [1.09, 2.14, 19.76], [5.78, 5.91, 20.11], [2.61, 0.42, 20.7], [5.81, 2.9, 21.45], [2.58, 4.04, 22.03], [4.29, 1.17, 22.39], [1.09, 1.01, 23.55], [5.3, 3.92, 24.55], [2.15, 4.15, 25.66], [3.8, 0.56, 25.77], [0.62, 5.97, 26.26], [3.69, 3.6, 27.54], [0.3, 2.33, 28.11], [5.43, 5.46, 28.02], [2.57, 6.6, 28.89], [2.99, 0.62, 43.26], [4.58, 2.94, 42.46], [2.98, 4.22, 42.05], [4.59, 0.9, 42.01], [4.59, 5.48, 41.62], [2.99, 1.17, 40.58], [2.99, 3.86, 39.9], [4.59, 6.11, 38.86], [2.99, 0.79, 38.51], [4.59, 4.1, 38.52], [4.59, 2.09, 38.17], [2.99, 4.3, 37.12], [2.99, 0.32, 36.42], [4.61, 2.62, 35.41], [2.99, 3.86, 34.98], [4.61, 0.6, 35.05], [4.57, 5.22, 34.68], [2.99, 0.98, 33.75], [2.99, 3.58, 32.83], [4.45, 5.92, 32.0], [3.0, 0.78, 31.66], [4.59, 3.91, 31.45], [4.74, 1.82, 31.2], [3.03, 3.72, 30.05], [6.19, 0.62, 43.26], [1.38, 2.94, 42.46], [6.18, 4.22, 42.05], [1.39, 0.9, 42.01], [1.39, 5.48, 41.62], [6.19, 1.17, 40.58], [6.19, 3.86, 39.9], [1.39, 6.11, 38.86], [6.19, 0.79, 38.51], [1.39, 4.1, 38.52], [1.39, 2.09, 38.17], [6.19, 4.3, 37.12], [6.19, 0.32, 36.42], [1.36, 2.62, 35.41], [6.19, 3.94, 34.99], [1.36, 0.6, 35.05], [1.41, 5.22, 34.68], [6.19, 0.88, 33.65], [6.2, 3.67, 32.87], [1.53, 5.91, 31.99], [6.2, 0.27, 31.4], [1.41, 3.93, 31.37], [1.27, 1.84, 31.29], [6.16, 4.66, 30.29]], "relaxed_positions_A": [[4.2, 2.47, 7.14], [1.05, 2.15, 8.22], [5.98, 5.92, 8.62], [2.66, 0.42, 9.06], [5.84, 2.9, 9.94], [2.61, 4.04, 10.45], [4.29, 1.17, 10.81], [1.11, 0.99, 11.97], [5.31, 4.33, 12.82], [2.11, 4.49, 13.98], [3.82, 0.72, 14.34], [0.59, 6.21, 14.92], [3.79, 3.74, 15.67], [0.62, 2.6, 16.26], [5.31, 5.46, 16.61], [2.11, 5.62, 17.77], [4.29, 2.3, 18.6], [1.09, 2.14, 19.76], [5.78, 5.91, 20.11], [2.61, 0.42, 20.7], [5.81, 2.9, 21.45], [2.58, 4.04, 22.03], [4.29, 1.17, 22.39], [1.09, 1.01, 23.55], [5.27, 3.93, 24.54], [2.14, 4.11, 25.66], [3.8, 0.54, 25.72], [0.62, 5.96, 26.25], [3.7, 3.58, 27.53], [0.28, 2.29, 28.05], [5.41, 5.44, 28.01], [2.56, 6.58, 28.87], [3.0, 0.69, 43.3], [4.59, 3.01, 42.5], [2.99, 4.29, 42.09], [4.6, 0.97, 42.04], [4.59, 5.55, 41.66], [3.0, 1.24, 40.62], [3.0, 3.92, 39.94], [4.59, 6.18, 38.9], [2.99, 0.86, 38.54], [4.59, 4.17, 38.56], [4.6, 2.16, 38.2], [2.99, 4.37, 37.16], [3.0, 0.39, 36.46], [4.61, 2.66, 35.42], [3.0, 3.91, 35.0], [4.62, 0.64, 35.07], [4.58, 5.25, 34.7], [3.0, 0.96, 33.76], [2.99, 3.59, 32.85], [4.48, 5.9, 32.01], [3.0, 0.7, 31.68], [4.59, 3.89, 31.46], [4.7, 1.81, 31.27], [3.05, 3.69, 30.04], [6.2, 0.69, 43.3], [1.39, 3.01, 42.5], [6.19, 4.29, 42.09], [1.4, 0.97, 42.04], [1.39, 5.55, 41.66], [6.2, 1.24, 40.62], [6.2, 3.92, 39.94], [1.39, 6.18, 38.9], [6.19, 0.86, 38.54], [1.39, 4.17, 38.56], [1.4, 2.16, 38.2], [6.2, 4.37, 37.16], [6.2, 0.39, 36.46], [1.38, 2.66, 35.42], [6.2, 3.97, 35.02], [1.37, 0.64, 35.07], [1.41, 5.26, 34.7], [6.2, 0.87, 33.67], [6.21, 3.66, 32.9], [1.51, 5.89, 31.99], [6.2, 0.32, 31.45], [1.42, 3.91, 31.35], [1.31, 1.83, 31.32], [6.16, 4.57, 30.27]], "largest_force_eV_per_A": 0.029}, "run_times": ["structure search with the learned potential PET-MAD and D3 (80 atoms): 166 s on 16 vCPUs (AMD EPYC).", "r²SCAN+rVV10 potentials and edges of a bulk crystal in our DFT code (16 atoms): 16 s on 16 vCPUs (Intel Xeon).", "HSE06 band edges of a bulk crystal in our DFT code (16 atoms): 13 s on 16 vCPUs (AMD EPYC).", "r²SCAN+rVV10 relaxation of a slab in our DFT code, 3 runs (32 to 80 atoms): 118 to 656 s each on 16 vCPUs (Intel Xeon).", "r²SCAN+rVV10 single point of a slab in our DFT code, 3 runs (32 to 80 atoms): 81 to 349 s each on 16 vCPUs (Intel Xeon)."]}